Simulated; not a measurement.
{"formula": "Sc6CrO12", "space_group": "R-3", "property": "phonon spectrum", "method": {"name": "harmonic phonons by finite displacements in r²SCAN", "program": "Our DFT code for the forces and phonopy 4.13 for the dynamical matrices, with our own scripts for the force constants, their interpolation and the sums", "known_error": "In our tests of r²SCAN, 11 of 136 crystals with a measured structure had an imaginary mode, and in 7 crystals whose lowest mode was at 20i to 73i cm⁻¹, VASP's lay within 9 cm⁻¹ of it. Those tests had phonopy's usual interpolation, and not this one, which hasn't been tested against measurement. It's least sure for the softest sound waves, which it can make too stiff or too soft, above all in layers, chains or molecules."}, "notes": ["The force constants are from frozen waves at 4 distinct wavevectors, on a superlattice that is at least 12 Å across.", "The LO–TO splitting is from Born charges and ε∞ found by perturbation theory in our DFT code with r²SCAN.", "The zone's boundary is listed only where a wave doubles the cell.", "A negative frequency is an imaginary one.", "Wavevectors q are in the reciprocal axes of the conventional cell. After ≡ comes the shortest equivalent one."], "caution": "Some of these results are doubtful; see the notes after them.", "structure": {"cell": {"a": 9.105, "c": 8.683}, "sites": [["Sc", "18f", 0.0392, 0.2549, 0.6417], ["Cr", "3a", 0, 0, 0], ["O", "18f", 0.0321, 0.1821, 0.8837], ["O", "18f", 0.0272, 0.2198, 0.3967]], "relaxed_in": "r²SCAN", "starting_structure": "a guess, made by putting other elements into a known structure and scaling its cell"}, "values": {"has_imaginary_modes": true, "most_imaginary_frequency_cm-1": -144, "most_imaginary_at": "q = (1/2, 0, 1/2)", "highest_frequency_cm-1": 737, "optical_frequencies_at_gamma_cm-1": [-131, -131, 121, 121, 133, 177, 180, 184, 184, 191, 191, 225, 244, 244, 244, 250, 250, 265, 266, 310, 310, 337, 342, 342, 346, 364, 364, 368, 380, 380, 413, 413, 421, 447, 447, 449, 460, 468, 468, 478, 478, 509, 515, 540, 540, 551, 551, 595, 612, 623, 623, 698, 698, 735], "frequencies_at_zone_boundary_cm-1": {"q = (1/2, 0, 1/2)": [-144, -63, 91, 99, 100, 125, 144, 145, 150, 173, 180, 182, 210, 212, 229, 238, 248, 253, 263, 275, 284, 288, 299, 316, 329, 331, 343, 352, 355, 366, 372, 375, 380, 398, 428, 430, 442, 444, 456, 469, 475, 479, 490, 505, 512, 534, 535, 553, 565, 571, 600, 639, 651, 684, 685, 719, 733], "q = (0, 1/2, 1)": [-104, -64, 15, 61, 125, 127, 140, 163, 171, 180, 182, 200, 207, 214, 216, 221, 229, 260, 271, 273, 275, 288, 294, 308, 321, 342, 345, 346, 355, 368, 370, 378, 380, 409, 411, 435, 436, 443, 444, 465, 468, 486, 491, 502, 510, 520, 545, 545, 551, 602, 629, 639, 646, 685, 690, 730, 732], "q = (0, 0, 3/2) ≡ (0, 1, 1/2)": [-83, -40, -40, 102, 125, 125, 129, 138, 138, 203, 203, 203, 203, 218, 218, 221, 227, 227, 236, 272, 288, 288, 296, 305, 305, 331, 350, 350, 354, 385, 390, 390, 391, 407, 407, 416, 441, 441, 449, 473, 473, 483, 483, 484, 515, 515, 535, 557, 557, 569, 622, 657, 687, 687, 713, 713, 723]}, "dispersion_cm-1": {"(ζ, 0, 0)": {"ζ = 0": [-131, 0, 0, 0, 121, 121, 133, 156, 177, 180, 184, 191, 191, 223, 225, 244, 244, 244, 250, 265, 266, 296, 310, 316, 337, 342, 342, 346, 364, 368, 380, 380, 382, 413, 421, 435, 447, 447, 449, 460, 468, 468, 478, 509, 515, 540, 540, 548, 551, 595, 612, 612, 623, 698, 698, 719, 735], "ζ = 3/4*": [-90, -28, 61, 82, 112, 129, 155, 157, 168, 179, 186, 195, 195, 217, 222, 227, 233, 244, 267, 271, 276, 282, 301, 308, 319, 335, 345, 354, 357, 363, 376, 379, 399, 400, 414, 416, 435, 436, 457, 465, 472, 482, 489, 503, 510, 523, 532, 546, 559, 604, 616, 637, 658, 672, 704, 723, 733], "ζ = 3/2": [-104, -64, 15, 61, 125, 127, 140, 163, 171, 180, 182, 200, 207, 214, 216, 221, 229, 260, 271, 273, 275, 288, 294, 308, 321, 342, 345, 346, 355, 368, 370, 378, 380, 409, 411, 435, 436, 443, 444, 465, 468, 486, 491, 502, 510, 520, 545, 545, 551, 602, 629, 639, 646, 685, 690, 730, 732]}, "(ζ, ζ, 0)": {"ζ = 0": [-131, 0, 0, 0, 121, 121, 133, 156, 177, 180, 184, 191, 191, 223, 225, 244, 244, 244, 250, 265, 266, 296, 310, 316, 337, 342, 342, 346, 364, 368, 380, 380, 382, 413, 421, 435, 447, 447, 449, 460, 468, 468, 478, 509, 515, 540, 540, 548, 551, 595, 612, 612, 623, 698, 698, 719, 735], "ζ = 1/3*": [-111, -51, 57, 83, 116, 128, 139, 156, 162, 175, 183, 194, 201, 217, 223, 231, 236, 255, 260, 276, 278, 292, 302, 308, 320, 330, 341, 346, 357, 360, 368, 380, 402, 413, 420, 429, 433, 441, 448, 464, 470, 483, 489, 497, 517, 529, 534, 545, 558, 586, 625, 635, 651, 679, 695, 724, 737], "ζ = 1/2": [-104, -64, 15, 61, 125, 127, 140, 163, 171, 180, 182, 200, 207, 214, 216, 221, 229, 260, 271, 273, 275, 288, 294, 308, 321, 342, 345, 346, 355, 368, 370, 378, 380, 409, 411, 435, 436, 443, 444, 465, 468, 486, 491, 502, 510, 520, 545, 545, 551, 602, 629, 639, 646, 685, 690, 730, 732]}, "(0, 0, ζ)": {"ζ = 0": [-131, -131, 0, 0, 0, 121, 121, 145, 177, 184, 184, 191, 191, 225, 235, 244, 244, 245, 250, 250, 265, 310, 310, 329, 337, 342, 342, 364, 364, 368, 380, 380, 413, 413, 416, 447, 447, 449, 460, 468, 468, 478, 478, 503, 509, 540, 540, 551, 551, 593, 595, 623, 623, 663, 698, 698, 735], "ζ = 3/4*": [-62, -62, 39, 112, 112, 135, 147, 147, 170, 172, 172, 185, 185, 225, 232, 234, 234, 247, 264, 264, 289, 298, 298, 317, 335, 335, 345, 347, 347, 372, 374, 374, 378, 407, 407, 420, 442, 442, 460, 460, 476, 485, 501, 501, 505, 529, 529, 555, 555, 607, 610, 640, 647, 647, 713, 713, 732], "ζ = 3/2": [-83, -40, -40, 102, 125, 125, 129, 138, 138, 203, 203, 203, 203, 218, 218, 221, 227, 227, 236, 272, 288, 288, 296, 305, 305, 331, 350, 350, 354, 385, 390, 390, 391, 407, 407, 416, 441, 441, 449, 473, 473, 483, 483, 484, 515, 515, 535, 557, 557, 569, 622, 657, 687, 687, 713, 713, 723]}}, "density_of_states": {"bin_width_cm-1": 40, "percent_of_modes": [1, 2, 3, 6, 7, 8, 7, 7, 8, 7, 7, 8, 7, 6, 2, 3, 3, 4, 3], "percent_imaginary": 3.2}, "mean_frequency_cm-1": null, "zero_point_energy_meV_per_atom": null, "vibrational_entropy_J_per_K_mol_atoms": null, "isochoric_heat_capacity_J_per_K_mol_atoms": null}, "ground_state": {"method": "r²SCAN", "program": "our DFT code", "energy_above_hull_meV_per_atom": 89, "magnetic_order": "none"}, "notes_on_the_results": {"notes": ["For the interpolation, each force constant, apart from the dipoles' part, which is summed by Ewald's method, is shared among its pair's periodic images, with weights that fall as the seventh power of their distance, and the shares are then adjusted to meet Born and Huang's conditions of rotational invariance and zero stress. That leaves the modes at the superlattice's own wavevectors as they were calculated.", "There are imaginary modes at 4 of the 4 wavevectors that were calculated. The lowest calculated mode is 144i cm⁻¹ at q = (1/2, 0, 1/2). It has 48% of its kinetic energy on Sc, 28% on O and 24% on Cr, and moves the atoms mostly perpendicular to c. So the crystal would distort at 0 K, unless zero-point motion prevents it. Heat can make such a structure stable, which harmonic phonons can't show.", "The optical frequencies at Γ are without the shift of the longitudinal modes, which takes none above the highest.", "The sums over the modes don't count as values, since they need every mode to be real. With every imaginary mode, which is 3.2% of all, taken as a real one of the same size, the sums over the zone give a mean frequency of 365 cm⁻¹, a zero-point energy of 67.9 meV per atom, and at 298 K an entropy of 18.4 and a heat capacity of 18.9 J/(K·mol of atoms).", "The dispersion's lines are in the reciprocal axes of the conventional cell, and run from Γ up to the wave that doubles the primitive cell. A point with * is interpolated, which is least sure for the lowest branches, and can make a real mode imaginary, or an imaginary one real. At ζ = 0 the longitudinal modes have their shift for that direction.", "The remaining notes are on the crystal's structure and ground state.", "At its size, the gap in r²SCAN is typically 20 to 40% too narrow, by our tests, and can be under half the real one."]}, "run_times": {"this_property": ["Our DFT code, r²SCAN single point (19 atoms, 128 k-points): 20 s on 4 vCPUs (Intel Xeon).", "Our DFT code, r²SCAN single point, 91 runs: from 15 s (19 atoms, 128 k-points) to 59 s (38 atoms, 64 k-points) on 16 vCPUs, summing to 51 min.", "Our DFT code, r²SCAN DFPT permittivity and Born charges with their ground state (19 atoms, 5×5×5 k-mesh, further k-points of its own for the field's response): 34 s on 16 vCPUs (Intel Xeon).", "phonopy, phonon spectrum and thermal properties from given force constants (19 atoms): 5 s on 4 vCPUs (AMD EPYC).", "phonopy, phonon spectrum and thermal properties from given force constants (19 atoms): 22 s on 1 vCPU (Intel Xeon).", "phonopy, phonon density of states from given force constants (19 atoms): 6 s on 1 vCPU (Intel Xeon).", "phonopy, phonon dispersion from given force constants (19 atoms): 1 s on 1 vCPU (Intel Xeon).", "Together these used 14 vCPU-hours."]}}